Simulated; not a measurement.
{"material": "R-3m LaSb₅O₁₂(10-14) on P-4m2 InGaAs₂(100) [zincblende (110)]", "family": "junctions of semiconductors and insulators", "design": {"substrate": "InGaAs2", "film": "LaSb5O12", "fit": 1}, "method": "One abrupt interface between two stoichiometric slabs in vacuum, at 0 K, with the film strained to the substrate. Indices are on the axes of each space group's standard setting. Each crystal was relaxed beforehand in r²SCAN+rVV10 in VASP. The learned potential PET-MAD ranked its faces and endings, and with D3 chose the arrangement, and but for magnetic metals and some other magnets set the film's thinning and inner displacements and each slab's far face, which DFT holds as they are. r²SCAN+rVV10 in our DFT code (PAW, 480 eV, dipole correction) relaxed up to 6 Å on each side of the interface, and the same atoms of each slab alone, for up to three pairs of endings. The values are those of the pair with the highest work of separation less the cost of its two cuts, which is the potential's less what the bare slabs gain in DFT. That pair's bare film is then compared, by its shape, with a table, made once beforehand, of the substrates that this library's calculations relaxed for the same cut of its face. Here the most like of them lies clearly above the lowest in a cell that tiles this one, of those with no more paired anions. So the film is also started from that lowest slab, strained to fit, and relaxed and run in the same way as the search's. It ends 0.07 J/m² lower, so the work of separation, the film's bare levels and the dipole are that film's. The field that carries the film's band edges to the interface in the joined cell is still fitted with the search's own film. Band edges are those of the unstrained bulk crystals in HSE06, plus any spin–orbit shift, lined up by the atoms' potentials in each slab's middle, and followed to the interface along any field there. The spin–orbit shifts of InGaAs₂ and LaSb₅O₁₂ are from r²SCAN in VASP.", "check_against_measurements": {"summary": "The valence offsets were compared with published measurements on 103 pairs, whatever face was measured, and the conduction offsets on 40, many of them derived from measured gaps. They were 0.91 and 0.93 eV off (root mean square). Half of the valence offsets were within 0.38 eV, but 19 missed by over 1 eV, and the worst by 3.9 eV. Sorted afterwards, those with a face that is said to be made neutral by a partly filled plane, or with a warning of a field, did no better than predicting no change, and those with a gap of over 6 eV were about 1.2 eV off. The work and the dipole are unchecked. About a fifth of the library was added after this comparison: most of its magnets, ordered alloys and semimetals, every crystal of over 24 atoms, and those with Pr, Nd or a noble gas.", "properties": {"valence offset": {"bar": "missed, with a mean error in a change of 0.92 eV, against a bar of 0.35 and 1.76 for predicting no change", "least_change_taken_as_resolved": "0.95 eV"}, "conduction offset": {"bar": "missed, with a mean error in a change of 0.70 eV, against a bar of 0.35 and 1.42 for predicting no change", "least_change_taken_as_resolved": "0.95 eV"}}}, "warnings": ["Under this face, InGaAs₂'s ordered cell has planes with unlike shares of In and Ga, where a random alloy's are alike. So its bare levels and the values belong to this ordering and ending, and needn't be the alloy's.", "InGaAs₂ is a small ordered cell, which stands for a crystal whose mixed atoms are usually disordered. Its gap and band edges may differ from a random one's by a few tenths of an eV.", "Nothing tests how far the two crystals would react in time, or whether this interface could be grown. Other faces, endings or oxygen contents can give very different values."], "caution": "Some of these results are doubtful; see the notes after them.", "substrate": {"formula": "InGaAs2", "space_group": "P-4m2", "lattice_lengths_A": [4.129, 4.129, 5.929], "face": "(100)", "cells_in_the_ending": 1, "outer_planes_before_relaxing": "GaAs, InAs at 2.1 Å", "on_the_relaxed_bare_face": "each element's outermost atom lies at a depth of 0.0 Å for As, 0.8 Å for Ga and 2.2 Å for In", "hse06_gap_eV": 0.56, "r2scan_rvv10_gap_without_spin_orbit_coupling_eV": 0.33, "spin_orbit_coupling_included": true, "bare_ionisation_energy_eV": 5.18, "bare_electron_affinity_eV": 4.62}, "film": {"formula": "LaSb5O12", "space_group": "R-3m", "lattice_lengths_A": [7.285, 7.285, 16.403], "face": "(10-14)", "cells_in_the_ending": 1, "outer_planes_before_relaxing": "O, Sb at 0.7 Å, SbO₃ at 1.2 Å, LaSbO₄ at 2.5 Å (the cut goes through a plane of O₃, and leaves it partly filled, with O)", "on_the_relaxed_bare_face": "each element's outermost atom lies at a depth of 0.0 Å for O, 0.5 Å for Sb and 2.1 Å for La", "note": "The lattice lengths are the unstrained crystal's, and the bare levels the strained film's.", "hse06_gap_eV": 4.7, "r2scan_rvv10_gap_without_spin_orbit_coupling_eV": 3.91, "spin_orbit_coupling_included": true, "bare_ionisation_energy_eV": 8.5, "bare_electron_affinity_eV": 3.8}, "fit": "1 cell of LaSb₅O₁₂(10-14) on 3 of InGaAs₂(100), with [1-210] along [011], in 73.4 Å² and 180 atoms; the film is strained by +1.5% and −1.1% in the plane and −0.1% along its normal", "values": {"valence_offset_eV": -2.62, "conduction_offset_eV": 1.53, "work_of_separation_J_per_m2": 0.62, "shortest_distance_across_A": 1.83, "interface_dipole_eV": 0.7, "alignment": "straddling (type I), with the lower conduction edge in InGaAs₂ and the higher valence edge in InGaAs₂"}, "standard_errors": {}, "definitions": {"valence_offset_eV": "The film's valence edge less the substrate's.", "conduction_offset_eV": "The film's conduction edge less the substrate's.", "work_of_separation_J_per_m2": "The energy to part the interface into two relaxed slabs, with the film still strained.", "shortest_distance_across_A": "The shortest distance between an atom of the substrate and one of the film.", "interface_dipole_eV": "How far joining raises the film's levels against the substrate's, from where a common vacuum level puts them."}, "search": ["the learned potential PET-MAD, with D3's dispersion, relaxed 32 placings of 2 pairs of endings, and has a work of separation of 0.68 J/m² for this one, against its own bare slabs", "InGaAs₂ ends, before relaxing and in one cell of its face, in GaAs, InAs at 2.1 Å", "LaSb₅O₁₂ ends, before relaxing and in one cell of its face, in O, Sb at 0.7 Å, SbO₃ at 1.2 Å, LaSbO₄ at 2.5 Å (the cut goes through a plane of O₃, and leaves it partly filled, with O)", "InGaAs₂'s indices are on its ordered cell's axes, and its (100) is the (110) face of its parent zincblende"], "other_endings": ["with InGaAs₂ ending in InAs, GaAs at 2.1 Å, the search's own cells rank 0.14 J/m² behind in the same DFT, and that pair was taken no further"], "bonding": "shortest distance across 1.83 Å (O–Ga, the film's atom first); contacts within 1.17 times their covalent radii and 0.7 Å of both atoms' shortest: O–Ga 4.1 per nm² at 1.83–2.14 Å, O–As 1.4 per nm² at 1.99 Å, La–As 1.4 per nm² at 3.70 Å", "structure": {"cell_A": [[4.129, 5.929, 0.0], [-8.257, 5.929, 0.0], [0.0, 0.0, 60.48]], "symbols": "In As Ga As In As Ga As In As Ga As In As Ga As In As Ga As In As Ga As In As Ga As In As Ga As In As Ga As In As Ga As In As Ga As In As Ga As In As Ga As In As Ga As In As Ga As In As Ga As In As Ga As In As Ga As O Sb Sb O O O O O La Sb O O O O O O Sb Sb Sb Sb O O O O O O La Sb O O O O O O Sb Sb Sb Sb O O O O O O La Sb O O O O O O Sb Sb Sb Sb O O O O O O La Sb O O O O O O Sb Sb Sb Sb O O O O O O La Sb O O O O O O Sb Sb Sb Sb O O O O O O La Sb O O O O O Sb Sb O", "substrate_atoms": 72, "positions_from_the_learned_potential_A": [[-4.13, 5.51, 7.85], [-2.07, 10.03, 7.21], [-2.06, 8.91, 9.41], [-4.13, 7.53, 9.46], [-4.13, 5.92, 11.55], [-2.06, 10.24, 11.52], [-2.06, 8.89, 13.6], [-4.13, 7.53, 13.6], [-4.13, 5.93, 15.66], [-2.06, 10.26, 15.66], [-2.06, 8.89, 17.73], [-4.13, 7.53, 17.73], [-4.13, 5.93, 19.79], [-2.06, 10.26, 19.79], [-2.06, 8.89, 21.85], [-4.13, 7.53, 21.85], [-4.13, 5.93, 23.92], [-2.06, 10.26, 23.92], [-2.08, 8.82, 25.93], [-4.14, 7.44, 26.06], [-4.02, 5.81, 28.17], [-2.08, 10.22, 28.01], [-2.57, 8.65, 29.75], [-4.45, 7.36, 30.36], [-4.13, 11.44, 7.85], [2.06, 4.1, 7.21], [2.07, 2.98, 9.41], [0.0, 1.6, 9.46], [-4.13, 11.85, 11.55], [2.06, 4.31, 11.52], [2.06, 2.96, 13.6], [0.0, 1.6, 13.6], [0.0, 0.0, 15.66], [2.06, 4.33, 15.66], [2.06, 2.96, 17.73], [0.0, 1.6, 17.73], [0.0, 0.0, 19.79], [2.06, 4.33, 19.79], [2.06, 2.96, 21.85], [0.0, 1.6, 21.85], [0.0, 0.0, 23.92], [2.06, 4.33, 23.92], [-6.18, 8.84, 25.93], [-0.02, 1.6, 26.01], [0.03, 0.06, 28.14], [2.05, 4.43, 27.9], [-6.31, 8.64, 29.53], [0.37, 1.24, 30.47], [-0.01, 5.51, 7.85], [-2.07, 4.1, 7.21], [-2.06, 2.98, 9.41], [0.0, 7.53, 9.46], [0.0, 5.92, 11.55], [-2.06, 4.31, 11.52], [-2.06, 2.96, 13.6], [0.0, 7.53, 13.6], [-0.0, 5.93, 15.66], [-2.06, 4.33, 15.66], [-2.06, 2.96, 17.73], [0.0, 7.53, 17.73], [-0.0, 5.93, 19.79], [-2.06, 4.33, 19.79], [-2.06, 2.96, 21.85], [0.0, 7.53, 21.85], [-0.0, 5.93, 23.92], [-2.06, 4.33, 23.92], [-2.05, 3.07, 26.03], [0.03, 7.56, 25.94], [-0.05, 6.0, 28.05], [-1.99, 4.2, 28.23], [-1.88, 1.6, 31.16], [0.41, 8.09, 29.67], [-1.95, 5.31, 53.27], [-2.7, 3.48, 53.02], [-6.6, 7.95, 52.36], [-5.03, 6.82, 52.41], [-4.16, 4.18, 51.99], [-2.24, 6.29, 52.24], [-7.59, 6.88, 51.06], [-5.86, 9.25, 51.08], [2.18, 5.93, 50.84], [-3.87, 5.92, 51.12], [0.11, 5.13, 51.05], [-1.72, 2.75, 51.43], [-3.82, 10.43, 50.1], [-3.66, 7.54, 49.94], [-5.26, 5.35, 49.82], [-2.65, 5.11, 49.74], [-0.98, 4.0, 49.93], [-4.89, 8.99, 49.34], [-7.02, 6.05, 49.32], [-0.62, 8.11, 48.96], [1.03, 6.98, 48.95], [2.08, 4.52, 48.76], [-0.53, 0.83, 48.77], [-6.09, 7.62, 48.6], [-1.52, 6.98, 47.62], [-4.06, 3.41, 47.6], [-3.99, 6.07, 47.64], [2.19, 6.1, 47.57], [-6.53, 5.25, 47.56], [-3.97, 8.79, 47.6], [-1.94, 4.61, 46.64], [-1.83, 1.76, 46.42], [0.74, 5.44, 46.41], [3.36, 5.28, 46.22], [-3.29, 10.04, 46.2], [-3.08, 3.21, 45.87], [-1.02, 6.17, 45.88], [1.26, 2.31, 45.54], [-5.39, 7.07, 45.53], [-4.34, 4.66, 45.32], [-2.78, 6.9, 45.33], [-0.1, 7.74, 45.12], [0.33, 1.22, 44.18], [1.95, 3.57, 44.18], [1.97, 6.25, 44.16], [-4.23, 6.26, 44.16], [-0.53, 5.36, 44.14], [-2.15, 3.02, 44.14], [-4.23, 10.7, 43.2], [-4.12, 7.85, 42.99], [-5.67, 5.6, 42.98], [-3.06, 5.44, 42.78], [-1.45, 4.28, 42.77], [-5.37, 9.3, 42.44], [-7.44, 6.34, 42.44], [-1.03, 8.4, 42.11], [0.58, 7.23, 42.1], [1.63, 4.82, 41.89], [-0.94, 1.14, 41.9], [-6.52, 7.9, 41.68], [-1.96, 7.31, 40.74], [-4.47, 3.73, 40.74], [-4.45, 6.42, 40.72], [1.74, 6.42, 40.72], [-6.95, 5.53, 40.7], [-4.44, 9.11, 40.7], [-2.39, 4.94, 39.77], [-2.28, 2.09, 39.55], [0.29, 5.76, 39.55], [2.91, 5.61, 39.35], [-3.74, 10.37, 39.33], [-3.53, 3.53, 39.0], [-1.47, 6.5, 39.01], [0.81, 2.63, 38.67], [-5.84, 7.39, 38.66], [-4.79, 4.98, 38.45], [-3.23, 7.23, 38.47], [-0.55, 8.06, 38.25], [-0.12, 1.5, 37.34], [1.51, 3.86, 37.28], [1.5, 6.56, 37.29], [-4.67, 6.58, 37.3], [-0.97, 5.67, 37.26], [-2.59, 3.32, 37.27], [-4.64, 10.97, 36.3], [-4.56, 8.13, 36.07], [-6.12, 5.91, 36.12], [-3.5, 5.74, 35.9], [-1.89, 4.56, 35.92], [2.44, 3.66, 35.54], [0.37, 0.72, 35.6], [-1.52, 8.76, 34.83], [0.08, 7.59, 35.06], [1.21, 5.13, 35.0], [-1.41, 1.4, 35.11], [1.3, 2.24, 34.8], [-2.47, 7.43, 33.46], [-4.99, 4.24, 33.68], [-4.92, 6.53, 33.97], [1.33, 6.72, 33.82], [-7.39, 5.87, 33.81], [-4.88, 9.37, 33.79], [-2.45, 2.35, 32.72], [-0.05, 5.94, 32.66], [2.51, 5.82, 32.35], [-4.1, 10.63, 32.49], [-1.8, 6.27, 32.01], [-1.24, 7.86, 30.8]], "relaxed_positions_A": [[-4.13, 5.51, 7.85], [-2.07, 10.03, 7.21], [-2.06, 8.91, 9.41], [-4.13, 7.53, 9.46], [-4.13, 5.92, 11.55], [-2.06, 10.24, 11.52], [-2.06, 8.89, 13.6], [-4.13, 7.53, 13.6], [-4.13, 5.93, 15.66], [-2.06, 10.26, 15.66], [-2.06, 8.89, 17.73], [-4.13, 7.53, 17.73], [-4.13, 5.93, 19.79], [-2.06, 10.26, 19.79], [-2.06, 8.89, 21.85], [-4.13, 7.53, 21.85], [-4.13, 5.93, 23.92], [-2.06, 10.26, 23.92], [-2.07, 8.81, 25.93], [-4.14, 7.44, 26.06], [-4.02, 5.79, 28.16], [-2.09, 10.24, 27.98], [-2.6, 8.68, 29.74], [-4.46, 7.35, 30.34], [-4.13, 11.44, 7.85], [2.06, 4.1, 7.21], [2.07, 2.98, 9.41], [0.0, 1.6, 9.46], [-4.13, 11.85, 11.55], [2.06, 4.31, 11.52], [2.06, 2.96, 13.6], [0.0, 1.6, 13.6], [0.0, 0.0, 15.66], [2.06, 4.33, 15.66], [2.06, 2.96, 17.73], [0.0, 1.6, 17.73], [0.0, 0.0, 19.79], [2.06, 4.33, 19.79], [2.06, 2.96, 21.85], [0.0, 1.6, 21.85], [0.0, 0.0, 23.92], [2.06, 4.33, 23.92], [-6.17, 8.85, 25.93], [-0.02, 1.62, 26.01], [0.04, 0.09, 28.15], [2.06, 4.45, 27.9], [-6.32, 8.66, 29.53], [0.38, 1.26, 30.5], [-0.01, 5.51, 7.85], [-2.07, 4.1, 7.21], [-2.06, 2.98, 9.41], [0.0, 7.53, 9.46], [0.0, 5.92, 11.55], [-2.06, 4.31, 11.52], [-2.06, 2.96, 13.6], [0.0, 7.53, 13.6], [0.0, 5.93, 15.66], [-2.06, 4.33, 15.66], [-2.06, 2.96, 17.73], [0.0, 7.53, 17.73], [0.0, 5.93, 19.79], [-2.06, 4.33, 19.79], [-2.06, 2.96, 21.85], [0.0, 7.53, 21.85], [0.0, 5.93, 23.92], [-2.06, 4.33, 23.92], [-2.05, 3.09, 26.05], [0.04, 7.55, 25.95], [-0.07, 6.0, 28.07], [-1.97, 4.2, 28.25], [-1.9, 1.63, 31.11], [0.34, 8.1, 29.68], [-1.95, 5.3, 53.21], [-2.7, 3.46, 52.97], [-6.6, 7.93, 52.3], [-5.04, 6.8, 52.36], [-4.16, 4.16, 51.94], [-2.24, 6.27, 52.18], [-7.59, 6.86, 51.0], [-5.86, 9.23, 51.02], [2.18, 5.91, 50.78], [-3.87, 5.9, 51.07], [0.11, 5.11, 51.0], [-1.72, 2.73, 51.37], [-3.82, 10.41, 50.04], [-3.66, 7.52, 49.88], [-5.26, 5.33, 49.76], [-2.65, 5.09, 49.69], [-0.98, 3.98, 49.87], [-4.89, 8.97, 49.29], [-7.02, 6.03, 49.26], [-0.62, 8.09, 48.91], [1.03, 6.96, 48.89], [2.08, 4.5, 48.7], [-0.53, 0.81, 48.71], [-6.09, 7.6, 48.54], [-1.52, 6.96, 47.57], [-4.06, 3.39, 47.54], [-3.99, 6.05, 47.58], [2.19, 6.08, 47.51], [-6.53, 5.23, 47.51], [-3.97, 8.77, 47.55], [-1.94, 4.59, 46.58], [-1.83, 1.74, 46.37], [0.74, 5.42, 46.36], [3.36, 5.26, 46.16], [-3.29, 10.02, 46.15], [-3.08, 3.19, 45.82], [-1.02, 6.15, 45.82], [1.26, 2.29, 45.49], [-5.39, 7.05, 45.48], [-4.34, 4.64, 45.27], [-2.78, 6.88, 45.28], [-0.1, 7.72, 45.06], [0.33, 1.2, 44.12], [1.94, 3.55, 44.12], [1.97, 6.23, 44.1], [-4.23, 6.24, 44.1], [-0.53, 5.34, 44.08], [-2.15, 3.0, 44.08], [-4.23, 10.68, 43.15], [-4.12, 7.83, 42.93], [-5.68, 5.58, 42.92], [-3.06, 5.42, 42.73], [-1.45, 4.26, 42.71], [-5.37, 9.28, 42.38], [-7.44, 6.32, 42.38], [-1.03, 8.38, 42.05], [0.57, 7.21, 42.04], [1.63, 4.8, 41.83], [-0.94, 1.12, 41.84], [-6.52, 7.88, 41.63], [-1.96, 7.29, 40.69], [-4.47, 3.71, 40.68], [-4.45, 6.4, 40.67], [1.74, 6.4, 40.67], [-6.95, 5.51, 40.64], [-4.44, 9.09, 40.64], [-2.39, 4.92, 39.71], [-2.28, 2.07, 39.5], [0.29, 5.74, 39.49], [2.91, 5.59, 39.29], [-3.74, 10.35, 39.28], [-3.53, 3.51, 38.95], [-1.47, 6.48, 38.95], [0.81, 2.61, 38.62], [-5.84, 7.37, 38.61], [-4.79, 4.96, 38.4], [-3.23, 7.21, 38.41], [-0.55, 8.04, 38.19], [-0.12, 1.48, 37.29], [1.5, 3.84, 37.23], [1.5, 6.54, 37.22], [-4.67, 6.56, 37.25], [-0.98, 5.65, 37.21], [-2.59, 3.32, 37.21], [-4.65, 10.95, 36.26], [-4.58, 8.11, 36.04], [-6.13, 5.9, 36.08], [-3.51, 5.72, 35.86], [-1.9, 4.55, 35.86], [2.43, 3.64, 35.49], [0.36, 0.7, 35.55], [-1.54, 8.74, 34.83], [0.07, 7.57, 35.03], [1.21, 5.12, 34.96], [-1.41, 1.37, 35.05], [1.29, 2.23, 34.76], [-2.49, 7.43, 33.47], [-5.02, 4.21, 33.66], [-4.94, 6.51, 33.91], [1.31, 6.71, 33.77], [-7.41, 5.84, 33.78], [-4.89, 9.37, 33.75], [-2.51, 2.34, 32.68], [-0.09, 5.92, 32.64], [2.49, 5.82, 32.33], [-4.13, 10.64, 32.44], [-1.83, 6.29, 31.99], [-1.26, 7.91, 30.84]], "largest_force_eV_per_A": 0.055}, "notes_on_the_results": {"warnings": ["LaSb₅O₁₂'s bare levels, and so the dipole, are those of its partly filled plane, and may be far from a real surface's. So may the line-up, where the crystals hardly bond.", "The joined cell has rearranged, moving an atom of Ga in InGaAs₂ by 1.7 Å, and another search could end elsewhere.", "Alone, the slab of LaSb₅O₁₂ has rearranged, moving an atom of O by 3.2 Å. Its bare levels are that slab's, and the work is measured against it.", "The joined cell is the search's own, and wasn't started again from the lower bare film, so it may not be the lowest. A lower one would have a higher work, and could have another line-up and dipole.", "The comparison with measurements had each search's own bare slabs and joined cell, so it doesn't test a work that is found this way."]}, "run_times": ["structure search with the learned potential PET-MAD and D3 (180 atoms): 574 s on 16 vCPUs (Intel Xeon).", "r²SCAN+rVV10 potentials and edges of a bulk crystal in our DFT code, 2 runs (4 to 18 atoms): 6 to 7 s each on 16 vCPUs (AMD EPYC).", "HSE06 band edges of a bulk crystal in our DFT code, 2 runs (4 to 18 atoms): 7 to 17 s each on 16 vCPUs (AMD EPYC).", "r²SCAN+rVV10 relaxation of a slab in our DFT code, 5 runs (72 to 180 atoms): 74 to 2,141 s each on 16 vCPUs (AMD EPYC, Intel Xeon).", "r²SCAN+rVV10 single point of a slab in our DFT code, 5 runs (72 to 180 atoms): 75 to 324 s each on 16 vCPUs (Intel Xeon).", "r²SCAN+rVV10 relaxation of the film that starts from the table's slab in our DFT code (108 atoms): 213 s on 16 vCPUs (Intel Xeon).", "r²SCAN+rVV10 single point of the film that starts from the table's slab in our DFT code (108 atoms): 135 s on 16 vCPUs (Intel Xeon).", "HSE06 band edges of InGaAs₂, at listed points and over the zone, in our DFT code (4 atoms): 11 s on 16 vCPUs (Intel Xeon).", "HSE06 band edges of LaSb₅O₁₂, at listed points and over the zone, in our DFT code (18 atoms): 48 s on 16 vCPUs (Intel Xeon)."]}